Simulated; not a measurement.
{"series": "Reactions of Al(CH3)2Cl in the gas: exchange at Al–CH3", "what_changes": "the other molecule", "about": "These values are gathered from the members' own records, and the series may have further members that aren't given here. A pair of members is compared in the methods that have both. The methods disagree on it if two put it in opposite orders, each by more than any stated margin, and it's otherwise too close to tell if one is within that margin. Signs are counted likewise. A percentage is null where the mean size is within the margin. Agreement between methods doesn't show that they're right.", "quantities": [{"quantity": "the reaction's enthalpy at 298 K, in kJ/mol", "methods_and_checks": ["Single points in def2-TZVPD in PySCF, on ωB97X-D3(BJ) structures (or in a few cases ωB97X-V's) that the learned potential OrbMol-v2 proposed, with harmonic thermal terms. Each is one reaction of free molecules in the gas, which was listed by rule, and the pair may react faster in another way. Against measurements on small molecules, ωB97M-V missed three of our five marks. Its reaction enthalpies are off by 7 kJ/mol on average (8%) in 27 cases with no transition metal, which passed, and by 20 (24%) in 14 with one, which missed. Its 16 rates of abstraction are off threefold on average, which passed. Its 12 other rates are off twentyfold, and their changes between like cases by 106%, which missed. The worst are its only two of transition metals: Ti(NMe2)4 with NH3 is ten million times too slow, for no known reason, and Fe(CO)4 with H2, which changes spin, 20,000 times too fast. Its 20 activation energies are off by 7 kJ/mol (42%), which missed. In that order CCSD(T), which lacks that Ti case, is off by 6%, 16%, elevenfold, eightfold and 21%. Four more cases have no calculated rate. Nearly all the rates are of silanes and germanes, and none is of Mo, W, Ru, Rh or Ir, nor of an exchange between centres, a silylation, an addition to an oxo or a transfer of O."], "members": [{"member": "Al(CH3)2Cl + (CH3)2NNH2 → Al(CH3N(CH3)NH)(CH3)Cl + CH4", "ωB97M-V": -110.8, "PW6B95-D3(BJ)": -114.3, "PBE0-D3(BJ)": -106.5, "r²SCAN-D4": -116.0}, {"member": "Al(CH3)2Cl + (CH3)3CNH2 → Al((CH3)3CNH)(CH3)Cl + CH4", "ωB97M-V": -93.5, "PW6B95-D3(BJ)": -96.5, "PBE0-D3(BJ)": -90.3, "r²SCAN-D4": -96.4}, {"member": "Al(CH3)2Cl + Al(C2H5)3 → Al(C2H5)(CH3)Cl + Al(C2H5)2(CH3)", "ωB97M-V": -1.0, "PW6B95-D3(BJ)": -1.2, "PBE0-D3(BJ)": -0.9, "r²SCAN-D4": -0.9}, {"member": "Al(CH3)2Cl + Al(CH3)2Cl → Al(CH3)Cl2 + Al(CH3)3", "ωB97M-V": 17.8, "PW6B95-D3(BJ)": 17.8, "PBE0-D3(BJ)": 17.9, "r²SCAN-D4": 17.3}, {"member": "Al(CH3)2Cl + Al(N(CH3)2)3 → Al(N(CH3)2)(CH3)Cl + Al(N(CH3)2)2(CH3)", "note": "Its own record has doubts.", "ωB97M-V": -12.1, "PW6B95-D3(BJ)": -11.6, "PBE0-D3(BJ)": -12.5, "r²SCAN-D4": -12.8}, {"member": "Al(CH3)2Cl + AlCl3 → Al(CH3)Cl2 + Al(CH3)Cl2", "ωB97M-V": -18.6, "PW6B95-D3(BJ)": -18.8, "PBE0-D3(BJ)": -18.9, "r²SCAN-D4": -18.2}, {"member": "Al(CH3)2Cl + AlH(CH3)2 → AlH(CH3)Cl + Al(CH3)3", "note": "Its own record has doubts.", "ωB97M-V": 4.6, "PW6B95-D3(BJ)": 4.7, "PBE0-D3(BJ)": 4.9, "r²SCAN-D4": 4.7}, {"member": "Al(CH3)2Cl + AlH3 → AlH(CH3)Cl + AlH2(CH3)", "note": "Its own record has doubts.", "ωB97M-V": 4.1, "PW6B95-D3(BJ)": 3.6, "PBE0-D3(BJ)": 3.9, "r²SCAN-D4": 3.6}, {"member": "Al(CH3)2Cl + AlI3 → Al(CH3)ClI + Al(CH3)I2", "ωB97M-V": -12.9, "PW6B95-D3(BJ)": -10.6, "PBE0-D3(BJ)": -12.0, "r²SCAN-D4": -13.1}, {"member": "Al(CH3)2Cl + BBr3 → Al(CH3)BrCl + BBr2CH3", "ωB97M-V": -107.0, "PW6B95-D3(BJ)": -105.2, "PBE0-D3(BJ)": -105.7, "r²SCAN-D4": -106.3}, {"member": "Al(CH3)2Cl + BCl3 → Al(CH3)Cl2 + BCl2CH3", "ωB97M-V": -96.4, "PW6B95-D3(BJ)": -95.4, "PBE0-D3(BJ)": -95.1, "r²SCAN-D4": -96.7}, {"member": "Al(CH3)2Cl + BH3 → AlH(CH3)Cl + BH2CH3", "note": "Its own record has doubts.", "ωB97M-V": -7.6, "PW6B95-D3(BJ)": -9.2, "PBE0-D3(BJ)": -10.2, "r²SCAN-D4": -9.0}, {"member": "Al(CH3)2Cl + CH3C(O)OH → Al(CH3C(O)O)(CH3)Cl + CH4", "note": "Its own record has doubts.", "ωB97M-V": -213.8, "PW6B95-D3(BJ)": -217.3, "PBE0-D3(BJ)": -208.0, "r²SCAN-D4": -219.8}, {"member": "Al(CH3)2Cl + CH3CH(CH3)OH → Al(CH3CH(CH3)O)(CH3)Cl + CH4", "note": "Its own record has doubts.", "ωB97M-V": -140.1, "PW6B95-D3(BJ)": -143.3, "PBE0-D3(BJ)": -134.6, "r²SCAN-D4": -143.9}, {"member": "Al(CH3)2Cl + CH3CH2OH → Al(CH3CH2O)(CH3)Cl + CH4", "note": "Its own record has doubts.", "ωB97M-V": -140.1, "PW6B95-D3(BJ)": -142.4, "PBE0-D3(BJ)": -134.5, "r²SCAN-D4": -144.5}, {"member": "Al(CH3)2Cl + CH3OH → Al(CH3O)(CH3)Cl + CH4", "note": "Its own record has doubts.", "ωB97M-V": -139.3, "PW6B95-D3(BJ)": -141.8, "PBE0-D3(BJ)": -133.5, "r²SCAN-D4": -143.8}, {"member": "Al(CH3)2Cl + CH3SH → Al(CH3S)(CH3)Cl + CH4", "ωB97M-V": -102.3, "PW6B95-D3(BJ)": -108.5, "PBE0-D3(BJ)": -106.6, "r²SCAN-D4": -109.2}, {"member": "Al(CH3)2Cl + GeH4 → AlH(CH3)Cl + GeH3CH3", "ωB97M-V": 21.6, "PW6B95-D3(BJ)": 21.2, "PBE0-D3(BJ)": 21.3, "r²SCAN-D4": 23.8}, {"member": "Al(CH3)2Cl + H2O2 → Al(CH3)(OOH)Cl + CH4", "ωB97M-V": -149.5, "PW6B95-D3(BJ)": -153.4, "PBE0-D3(BJ)": -141.6, "r²SCAN-D4": -158.3}, {"member": "Al(CH3)2Cl + HBr → Al(CH3)BrCl + CH4", "ωB97M-V": -153.8, "PW6B95-D3(BJ)": -158.6, "PBE0-D3(BJ)": -155.3, "r²SCAN-D4": -158.8}, {"member": "Al(CH3)2Cl + HCOOH → Al(HCOO)(CH3)Cl + CH4", "ωB97M-V": -202.4, "PW6B95-D3(BJ)": -205.5, "PBE0-D3(BJ)": -196.1, "r²SCAN-D4": -208.1}, {"member": "Al(CH3)2Cl + HCl → Al(CH3)Cl2 + CH4", "ωB97M-V": -155.9, "PW6B95-D3(BJ)": -160.0, "PBE0-D3(BJ)": -155.4, "r²SCAN-D4": -161.3}, {"member": "Al(CH3)2Cl + HI → Al(CH3)ClI + CH4", "ωB97M-V": -140.7, "PW6B95-D3(BJ)": -147.4, "PBE0-D3(BJ)": -145.8, "r²SCAN-D4": -146.5}, {"member": "Al(CH3)2Cl + HN(CH3)2 → Al(N(CH3)2)(CH3)Cl + CH4", "ωB97M-V": -93.8, "PW6B95-D3(BJ)": -96.3, "PBE0-D3(BJ)": -91.3, "r²SCAN-D4": -97.7}, {"member": "Al(CH3)2Cl + N2H4 → Al(NH2NH)(CH3)Cl + CH4", "ωB97M-V": -103.1, "PW6B95-D3(BJ)": -106.8, "PBE0-D3(BJ)": -99.6, "r²SCAN-D4": -110.5}, {"member": "Al(CH3)2Cl + PH3 → Al(CH3)(PH2)Cl + CH4", "ωB97M-V": -40.2, "PW6B95-D3(BJ)": -47.6, "PBE0-D3(BJ)": -50.0, "r²SCAN-D4": -48.1}, {"member": "Al(CH3)2Cl + Si(CH3)3(N(CH3)2) → Al(N(CH3)2)(CH3)Cl + Si(CH3)4", "ωB97M-V": -34.9, "PW6B95-D3(BJ)": -37.3, "PBE0-D3(BJ)": -36.9, "r²SCAN-D4": -39.2}, {"member": "Al(CH3)2Cl + Si2Cl6 → Al(SiCl3)(CH3)Cl + SiCl3CH3", "ωB97M-V": -22.1, "PW6B95-D3(BJ)": -22.7, "PBE0-D3(BJ)": -23.2, "r²SCAN-D4": -20.9}, {"member": "Al(CH3)2Cl + Si2H6 → Al(SiH3)(CH3)Cl + SiH3CH3", "ωB97M-V": 5.9, "PW6B95-D3(BJ)": 3.7, "PBE0-D3(BJ)": 3.3, "r²SCAN-D4": 6.2}, {"member": "Al(CH3)2Cl + Si2H6 → AlH(CH3)Cl + CH3SiH2SiH3", "ωB97M-V": 9.3, "PW6B95-D3(BJ)": 9.5, "PBE0-D3(BJ)": 8.7, "r²SCAN-D4": 10.7}, {"member": "Al(CH3)2Cl + SiCl(CH3)3 → Al(CH3)Cl2 + Si(CH3)4", "ωB97M-V": -41.8, "PW6B95-D3(BJ)": -42.1, "PBE0-D3(BJ)": -42.0, "r²SCAN-D4": -43.8}, {"member": "Al(CH3)2Cl + SiCl4 → Al(CH3)Cl2 + SiCl3CH3", "ωB97M-V": -86.3, "PW6B95-D3(BJ)": -86.2, "PBE0-D3(BJ)": -87.0, "r²SCAN-D4": -88.1}, {"member": "Al(CH3)2Cl + SiF4 → Al(CH3)ClF + SiF3CH3", "ωB97M-V": -57.3, "PW6B95-D3(BJ)": -57.4, "PBE0-D3(BJ)": -57.1, "r²SCAN-D4": -56.4}, {"member": "Al(CH3)2Cl + SiH(CH3)3 → AlH(CH3)Cl + Si(CH3)4", "ωB97M-V": 1.5, "PW6B95-D3(BJ)": 3.8, "PBE0-D3(BJ)": 2.5, "r²SCAN-D4": 3.6}, {"member": "Al(CH3)2Cl + SiH2Cl2 → Al(CH3)Cl2 + SiH2ClCH3", "ωB97M-V": -68.7, "PW6B95-D3(BJ)": -68.9, "PBE0-D3(BJ)": -69.2, "r²SCAN-D4": -70.7}, {"member": "Al(CH3)2Cl + SiH2Cl2 → Al(SiHCl2)(CH3)Cl + CH4", "ωB97M-V": 7.9, "PW6B95-D3(BJ)": -4.7, "PBE0-D3(BJ)": -8.4, "r²SCAN-D4": -0.5}, {"member": "Al(CH3)2Cl + SiH2Cl2 → AlH(CH3)Cl + SiHCl2CH3", "ωB97M-V": -11.4, "PW6B95-D3(BJ)": -10.0, "PBE0-D3(BJ)": -11.2, "r²SCAN-D4": -10.2}, {"member": "Al(CH3)2Cl + SiH2I2 → Al(CH3)ClI + SiH2ICH3", "ωB97M-V": -72.4, "PW6B95-D3(BJ)": -70.8, "PBE0-D3(BJ)": -71.7, "r²SCAN-D4": -72.9}, {"member": "Al(CH3)2Cl + SiH3N(CH3)2 → Al(N(CH3)2)(CH3)Cl + SiH3CH3", "note": "Its own record has doubts.", "ωB97M-V": -42.2, "PW6B95-D3(BJ)": -43.8, "PBE0-D3(BJ)": -43.4, "r²SCAN-D4": -46.2}, {"member": "Al(CH3)2Cl + SiH4 → Al(SiH3)(CH3)Cl + CH4", "ωB97M-V": 7.6, "PW6B95-D3(BJ)": -4.0, "PBE0-D3(BJ)": -8.8, "r²SCAN-D4": -2.1}, {"member": "Al(CH3)2Cl + SiHCl3 → Al(SiCl3)(CH3)Cl + CH4", "ωB97M-V": 3.4, "PW6B95-D3(BJ)": -9.4, "PBE0-D3(BJ)": -12.7, "r²SCAN-D4": -4.8}, {"member": "Al(CH3)2Cl + SnCl4 → Al(CH3)Cl2 + Sn(CH3)Cl3", "note": "Its own record has doubts.", "ωB97M-V": -87.9, "PW6B95-D3(BJ)": -87.1, "PBE0-D3(BJ)": -87.5, "r²SCAN-D4": -88.5}, {"member": "Al(CH3)2Cl + TiCl4 → Al(CH3)Cl2 + Ti(CH3)Cl3", "note": "Its own record has doubts.", "ωB97M-V": -8.2, "PW6B95-D3(BJ)": 0.3, "PBE0-D3(BJ)": 1.3, "r²SCAN-D4": 6.4}, {"member": "Al(CH3)2Cl + Zn(C2H5)2 → Al(C2H5)(CH3)Cl + Zn(C2H5)(CH3)", "ωB97M-V": -4.2, "PW6B95-D3(BJ)": -3.6, "PBE0-D3(BJ)": -3.5, "r²SCAN-D4": -2.4}], "agreement": {"margin": 4.0, "all methods": {"on_each_member's_sign": {"agree": 35, "disagree": 3, "too_close_to_tell": 6}, "on_each_pair's_order": {"agree": 856, "disagree": 14, "too_close_to_tell": 76}}, "PW6B95-D3(BJ) against ωB97M-V": {"on_each_member's_sign": {"agree": 35, "disagree": 1, "too_close_to_tell": 8}, "on_each_pair's_order": {"agree": 873, "disagree": 7, "too_close_to_tell": 66}, "mean_difference": -1.97, "mean_absolute_difference_as_percent_of_the_mean_size": 4.5, "mean_absolute_difference_in_changes_between_members_as_percent_of_their_mean_size": 5.7}, "PBE0-D3(BJ) against ωB97M-V": {"on_each_member's_sign": {"agree": 35, "disagree": 2, "too_close_to_tell": 7}, "on_each_pair's_order": {"agree": 858, "disagree": 12, "too_close_to_tell": 76}, "mean_difference": -0.332, "mean_absolute_difference_as_percent_of_the_mean_size": 5.2, "mean_absolute_difference_in_changes_between_members_as_percent_of_their_mean_size": 7.6}, "r²SCAN-D4 against ωB97M-V": {"on_each_member's_sign": {"agree": 36, "disagree": 1, "too_close_to_tell": 7}, "on_each_pair's_order": {"agree": 874, "disagree": 6, "too_close_to_tell": 66}, "mean_difference": -2.31, "mean_absolute_difference_as_percent_of_the_mean_size": 5.5, "mean_absolute_difference_in_changes_between_members_as_percent_of_their_mean_size": 6.2}}}, {"quantity": "the enthalpy of the fastest path's highest saddle over the free reactants at 298 K, in kJ/mol", "methods_and_checks": ["Single points in def2-TZVPD in PySCF, on ωB97X-D3(BJ) structures (or in a few cases ωB97X-V's) that the learned potential OrbMol-v2 proposed, with harmonic thermal terms. Each is one reaction of free molecules in the gas, which was listed by rule, and the pair may react faster in another way. Against measurements on small molecules, ωB97M-V missed three of our five marks. Its reaction enthalpies are off by 7 kJ/mol on average (8%) in 27 cases with no transition metal, which passed, and by 20 (24%) in 14 with one, which missed. Its 16 rates of abstraction are off threefold on average, which passed. Its 12 other rates are off twentyfold, and their changes between like cases by 106%, which missed. The worst are its only two of transition metals: Ti(NMe2)4 with NH3 is ten million times too slow, for no known reason, and Fe(CO)4 with H2, which changes spin, 20,000 times too fast. Its 20 activation energies are off by 7 kJ/mol (42%), which missed. In that order CCSD(T), which lacks that Ti case, is off by 6%, 16%, elevenfold, eightfold and 21%. Four more cases have no calculated rate. Nearly all the rates are of silanes and germanes, and none is of Mo, W, Ru, Rh or Ir, nor of an exchange between centres, a silylation, an addition to an oxo or a transfer of O."], "members": [{"member": "Al(CH3)2Cl + (CH3)2NNH2 → Al(CH3N(CH3)NH)(CH3)Cl + CH4", "ωB97M-V": 10.3, "PW6B95-D3(BJ)": 10.0, "PBE0-D3(BJ)": -2.8, "r²SCAN-D4": -11.0}, {"member": "Al(CH3)2Cl + (CH3)3CNH2 → Al((CH3)3CNH)(CH3)Cl + CH4", "ωB97M-V": 12.2, "PW6B95-D3(BJ)": 10.4, "PBE0-D3(BJ)": -2.0, "r²SCAN-D4": -7.9}, {"member": "Al(CH3)2Cl + BBr3 → Al(CH3)BrCl + BBr2CH3", "ωB97M-V": 9.7, "PW6B95-D3(BJ)": 6.5, "PBE0-D3(BJ)": 3.6, "r²SCAN-D4": 7.7}, {"member": "Al(CH3)2Cl + BCl3 → Al(CH3)Cl2 + BCl2CH3", "ωB97M-V": 8.8, "PW6B95-D3(BJ)": 7.1, "PBE0-D3(BJ)": 3.6, "r²SCAN-D4": 4.4}, {"member": "Al(CH3)2Cl + CH3C(O)OH → Al(CH3C(O)O)(CH3)Cl + CH4", "note": "Its own record has doubts.", "ωB97M-V": -83.5, "PW6B95-D3(BJ)": -82.3, "PBE0-D3(BJ)": -92.7, "r²SCAN-D4": -103.6}, {"member": "Al(CH3)2Cl + CH3CH(CH3)OH → Al(CH3CH(CH3)O)(CH3)Cl + CH4", "note": "Its own record has doubts.", "ωB97M-V": -26.6, "PW6B95-D3(BJ)": -26.3, "PBE0-D3(BJ)": -35.0, "r²SCAN-D4": -44.8}, {"member": "Al(CH3)2Cl + CH3CH2OH → Al(CH3CH2O)(CH3)Cl + CH4", "note": "Its own record has doubts.", "ωB97M-V": -25.4, "PW6B95-D3(BJ)": -25.1, "PBE0-D3(BJ)": -33.8, "r²SCAN-D4": -43.9}, {"member": "Al(CH3)2Cl + CH3OH → Al(CH3O)(CH3)Cl + CH4", "note": "Its own record has doubts.", "ωB97M-V": -22.5, "PW6B95-D3(BJ)": -21.8, "PBE0-D3(BJ)": -30.6, "r²SCAN-D4": -41.4}, {"member": "Al(CH3)2Cl + CH3SH → Al(CH3S)(CH3)Cl + CH4", "ωB97M-V": 22.5, "PW6B95-D3(BJ)": 12.9, "PBE0-D3(BJ)": -1.2, "r²SCAN-D4": -7.2}, {"member": "Al(CH3)2Cl + GeH4 → AlH(CH3)Cl + GeH3CH3", "ωB97M-V": 120.9, "PW6B95-D3(BJ)": 110.5, "PBE0-D3(BJ)": 105.7, "r²SCAN-D4": 106.5}, {"member": "Al(CH3)2Cl + H2O2 → Al(CH3)(OOH)Cl + CH4", "ωB97M-V": -3.7, "PW6B95-D3(BJ)": -2.6, "PBE0-D3(BJ)": -11.4, "r²SCAN-D4": -24.9}, {"member": "Al(CH3)2Cl + HBr → Al(CH3)BrCl + CH4", "ωB97M-V": 9.3, "PW6B95-D3(BJ)": 2.5, "PBE0-D3(BJ)": -8.0, "r²SCAN-D4": -12.7}, {"member": "Al(CH3)2Cl + HCl → Al(CH3)Cl2 + CH4", "ωB97M-V": 7.1, "PW6B95-D3(BJ)": 2.5, "PBE0-D3(BJ)": -8.0, "r²SCAN-D4": -13.9}, {"member": "Al(CH3)2Cl + HI → Al(CH3)ClI + CH4", "ωB97M-V": 18.9, "PW6B95-D3(BJ)": 8.0, "PBE0-D3(BJ)": -2.8, "r²SCAN-D4": -6.4}, {"member": "Al(CH3)2Cl + HN(CH3)2 → Al(N(CH3)2)(CH3)Cl + CH4", "ωB97M-V": 9.6, "PW6B95-D3(BJ)": 8.9, "PBE0-D3(BJ)": -4.4, "r²SCAN-D4": -11.7}, {"member": "Al(CH3)2Cl + N2H4 → Al(NH2NH)(CH3)Cl + CH4", "ωB97M-V": 15.8, "PW6B95-D3(BJ)": 15.4, "PBE0-D3(BJ)": 2.5, "r²SCAN-D4": -6.4}, {"member": "Al(CH3)2Cl + PH3 → Al(CH3)(PH2)Cl + CH4", "ωB97M-V": 104.4, "PW6B95-D3(BJ)": 90.0, "PBE0-D3(BJ)": 73.5, "r²SCAN-D4": 67.7}, {"member": "Al(CH3)2Cl + Si(CH3)3(N(CH3)2) → Al(N(CH3)2)(CH3)Cl + Si(CH3)4", "ωB97M-V": 51.6, "PW6B95-D3(BJ)": 45.1, "PBE0-D3(BJ)": 48.1, "r²SCAN-D4": 48.8}, {"member": "Al(CH3)2Cl + Si2Cl6 → Al(SiCl3)(CH3)Cl + SiCl3CH3", "ωB97M-V": 99.3, "PW6B95-D3(BJ)": 88.4, "PBE0-D3(BJ)": 90.3, "r²SCAN-D4": 98.7}, {"member": "Al(CH3)2Cl + Si2H6 → Al(SiH3)(CH3)Cl + SiH3CH3", "ωB97M-V": 138.7, "PW6B95-D3(BJ)": 122.0, "PBE0-D3(BJ)": 116.6, "r²SCAN-D4": 120.2}, {"member": "Al(CH3)2Cl + Si2H6 → AlH(CH3)Cl + CH3SiH2SiH3", "ωB97M-V": 94.7, "PW6B95-D3(BJ)": 83.5, "PBE0-D3(BJ)": 79.6, "r²SCAN-D4": 82.4}, {"member": "Al(CH3)2Cl + SiCl(CH3)3 → Al(CH3)Cl2 + Si(CH3)4", "ωB97M-V": 79.6, "PW6B95-D3(BJ)": 72.6, "PBE0-D3(BJ)": 76.5, "r²SCAN-D4": 77.9}, {"member": "Al(CH3)2Cl + SiCl4 → Al(CH3)Cl2 + SiCl3CH3", "ωB97M-V": 86.2, "PW6B95-D3(BJ)": 77.7, "PBE0-D3(BJ)": 76.3, "r²SCAN-D4": 81.8}, {"member": "Al(CH3)2Cl + SiF4 → Al(CH3)ClF + SiF3CH3", "ωB97M-V": 35.8, "PW6B95-D3(BJ)": 33.5, "PBE0-D3(BJ)": 35.4, "r²SCAN-D4": 29.1}, {"member": "Al(CH3)2Cl + SiH(CH3)3 → AlH(CH3)Cl + Si(CH3)4", "ωB97M-V": 93.1, "PW6B95-D3(BJ)": 85.6, "PBE0-D3(BJ)": 80.8, "r²SCAN-D4": 81.0}, {"member": "Al(CH3)2Cl + SiH2Cl2 → Al(CH3)Cl2 + SiH2ClCH3", "ωB97M-V": 70.8, "PW6B95-D3(BJ)": 61.8, "PBE0-D3(BJ)": 60.7, "r²SCAN-D4": 63.3}, {"member": "Al(CH3)2Cl + SiH2Cl2 → Al(SiHCl2)(CH3)Cl + CH4", "ωB97M-V": 148.4, "PW6B95-D3(BJ)": 132.4, "PBE0-D3(BJ)": 114.9, "r²SCAN-D4": 114.3}, {"member": "Al(CH3)2Cl + SiH2Cl2 → AlH(CH3)Cl + SiHCl2CH3", "ωB97M-V": 80.0, "PW6B95-D3(BJ)": 69.0, "PBE0-D3(BJ)": 62.8, "r²SCAN-D4": 64.6}, {"member": "Al(CH3)2Cl + SiH2I2 → Al(CH3)ClI + SiH2ICH3", "ωB97M-V": 81.8, "PW6B95-D3(BJ)": 66.1, "PBE0-D3(BJ)": 67.4, "r²SCAN-D4": 74.8}, {"member": "Al(CH3)2Cl + SiH3N(CH3)2 → Al(N(CH3)2)(CH3)Cl + SiH3CH3", "note": "Its own record has doubts.", "ωB97M-V": 2.5, "PW6B95-D3(BJ)": -1.2, "PBE0-D3(BJ)": -5.2, "r²SCAN-D4": -3.7}, {"member": "Al(CH3)2Cl + SiH4 → Al(SiH3)(CH3)Cl + CH4", "ωB97M-V": 151.0, "PW6B95-D3(BJ)": 135.1, "PBE0-D3(BJ)": 117.4, "r²SCAN-D4": 115.4}, {"member": "Al(CH3)2Cl + SiHCl3 → Al(SiCl3)(CH3)Cl + CH4", "ωB97M-V": 143.0, "PW6B95-D3(BJ)": 127.0, "PBE0-D3(BJ)": 110.4, "r²SCAN-D4": 110.1}, {"member": "Al(CH3)2Cl + SnCl4 → Al(CH3)Cl2 + Sn(CH3)Cl3", "note": "Its own record has doubts.", "ωB97M-V": -4.2, "PW6B95-D3(BJ)": -14.7, "PBE0-D3(BJ)": -11.4, "r²SCAN-D4": -12.9}, {"member": "Al(CH3)2Cl + TiCl4 → Al(CH3)Cl2 + Ti(CH3)Cl3", "note": "Its own record has doubts.", "ωB97M-V": -8.3, "PW6B95-D3(BJ)": -6.6, "PBE0-D3(BJ)": -2.5, "r²SCAN-D4": 5.7}], "agreement": {"margin": 4.0, "all methods": {"on_each_member's_sign": {"agree": 21, "disagree": 9, "too_close_to_tell": 4}, "on_each_pair's_order": {"agree": 470, "disagree": 32, "too_close_to_tell": 59}}, "PW6B95-D3(BJ) against ωB97M-V": {"on_each_member's_sign": {"agree": 30, "disagree": 0, "too_close_to_tell": 4}, "on_each_pair's_order": {"agree": 514, "disagree": 1, "too_close_to_tell": 46}, "mean_difference": -6.7, "mean_absolute_difference_as_percent_of_the_mean_size": 12.7, "mean_absolute_difference_in_changes_between_members_as_percent_of_their_mean_size": 10.3}, "PBE0-D3(BJ) against ωB97M-V": {"on_each_member's_sign": {"agree": 21, "disagree": 3, "too_close_to_tell": 10}, "on_each_pair's_order": {"agree": 484, "disagree": 12, "too_close_to_tell": 65}, "mean_difference": -13.5, "mean_absolute_difference_as_percent_of_the_mean_size": 24.9, "mean_absolute_difference_in_changes_between_members_as_percent_of_their_mean_size": 15.3}, "r²SCAN-D4 against ωB97M-V": {"on_each_member's_sign": {"agree": 23, "disagree": 9, "too_close_to_tell": 2}, "on_each_pair's_order": {"agree": 478, "disagree": 31, "too_close_to_tell": 52}, "mean_difference": -15.6, "mean_absolute_difference_as_percent_of_the_mean_size": 29.7, "mean_absolute_difference_in_changes_between_members_as_percent_of_their_mean_size": 19.3}}}]}